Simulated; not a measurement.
{"formula": "SrMnPoO6", "space_group": "P312", "property": "effective masses", "method": {"name": "r²SCAN without spin–orbit coupling or phonons, as the bare bands' conductivity masses, averaged over each edge's carriers at 300 K", "program": "The DFT code and BoltzTraP2 26.3.1"}, "notes": ["A carrier's mass is the harmonic mean over directions.", "The distance to the next band is the least at one k-point, among the states within 0.1 eV of the edge.", "The masses are averaged over magnetic domains.", "Spin–orbit coupling on its heavy atoms can change the masses markedly.", "The moments are held in their order, which a real crystal may have lost at 300 K. Another order, even of nearly the same energy, can halve or double a heavy mass.", "The remaining notes are on the crystal's structure and ground state.", "Nearly all the compounds of Po from which the hull is built are copies of like elements' compounds, so a missing competing phase is likelier than usual.", "r²SCAN can choose the wrong magnetic order, or give one to a crystal that really has none."], "caution": "Some of these results are doubtful; see the notes after them.", "structure": {"cell": {"a": 5.222, "c": 5.413}, "sites": [["Sr", "1a", 0, 0, 0], ["Mn", "1d", "1/3", "2/3", 0.5], ["Po", "1f", "2/3", "1/3", 0.5], ["O", "6l", 0.0213, 0.3877, 0.7038]], "relaxed_in": "r²SCAN", "starting_structure": "a guess, made by putting other elements into another crystal's structure, with its cell estimated from like compounds, by learned potentials and a fit to DFT's volumes"}, "values": {"electron_mass_mₑ": 1.1, "electron_masses_by_direction_mₑ": {"in the ab plane": 0.86, "along c": 2.1}, "electron_density_of_states_mass_mₑ": 1.1, "effective_density_of_conduction_states_at_300_K_per_cm3": 2.7e+19, "distance_to_the_next_conduction_band_of_its_spin_eV": 0.57, "hole_mass_mₑ": 16, "hole_masses_by_direction_mₑ": {"in the ab plane": 18, "along c": 12}, "hole_density_of_states_mass_mₑ": 10, "effective_density_of_valence_states_at_300_K_per_cm3": 8.2e+20, "distance_to_the_next_valence_band_of_its_spin_eV": 0.07}, "ground_state": {"method": "r²SCAN", "program": "dft", "energy_above_hull_meV_per_atom": 35, "magnetic_order": "antiferromagnetic"}, "notes_on_the_results": {"notes": ["The gap of these bands, 1.76 eV, is well under HSE06's, 3.10, but HSE06 can overstate the gaps of such compounds, so either may be the nearer.", "The magnetic cell is twice as large as the crystal's primitive cell. That folds the bands, so the next band can be the same one, brought from another wavevector.", "The remaining notes are on the crystal's structure and ground state.", "A non-collinear magnetic order, of which none was calculated, is likely to be lower.", "Without a U, the gap in r²SCAN of a compound with moments on an open d shell can be several times too narrow."], "on_the_method": {"known_error": "We have no test on magnets or on bands as narrow as its holes', whose masses depend strongly on the functional, and whose real carriers often hop as small polarons."}}, "run_times": {"this_property": ["r²SCAN single point with band energies, 5 runs (18 atoms, 192 k-points, spin-polarised): from 86 s (bands at 83 k-points) to 4.3 min (bands at 320 k-points) on 16 vCPUs (Intel Xeon), summing to 14 min.", "BoltzTraP2, band interpolation and Boltzmann transport (18 atoms, 12 bands, 312 irreducible k-points): 16 s on 4 vCPUs (Intel Xeon).", "Together these used 3.8 vCPU-hours."]}}